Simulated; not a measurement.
{"material": "P2₁/c Pb₂O₃(10-1) on Fd-3m ZnCr₂O₄(110)", "family": "junctions of semiconductors and insulators", "design": {"substrate": "ZnCr2O4", "film": "Pb2O3", "fit": 1}, "method": "One abrupt interface between two stoichiometric slabs in vacuum, at 0 K, with the film strained to the substrate. Indices are on the axes of each space group's standard setting. Each crystal was relaxed beforehand in r²SCAN+rVV10 in VASP. The learned potential PET-MAD ranked its faces and endings, and with D3 chose the arrangement, and but for magnetic metals and some other magnets set the film's thinning and inner displacements and each slab's far face, which DFT holds as they are. r²SCAN+rVV10 in our DFT code (PAW, 480 eV, dipole correction) relaxed up to 6 Å on each side of the interface, and the same atoms of each slab alone, for up to three pairs of endings. The values are those of the pair with the highest work of separation less the cost of its two cuts, which is the potential's less what the bare slabs gain in DFT. Band edges are those of the unstrained bulk crystals in HSE06, plus any spin–orbit shift from r²SCAN in VASP, lined up by the atoms' potentials in each slab's middle, and followed to the interface along any field there.", "check_against_measurements": {"summary": "The valence offsets were compared with published measurements on 103 pairs, whatever face was measured, and the conduction offsets on 40, many of them derived from measured gaps. They were 0.91 and 0.93 eV off (root mean square). Half of the valence offsets were within 0.38 eV, but 19 missed by over 1 eV, and the worst by 3.9 eV. Sorted afterwards, those with a face that is said to be made neutral by a partly filled plane, or with a warning of a field, did no better than predicting no change, and those with a gap of over 6 eV were about 1.2 eV off. The work and the dipole are unchecked. About a fifth of the library was added after this comparison: most of its magnets, ordered alloys and semimetals, every crystal of over 24 atoms, and those with Pr, Nd or a noble gas.", "properties": {"valence offset": {"bar": "missed, with a mean error in a change of 0.92 eV, against a bar of 0.35 and 1.76 for predicting no change", "least_change_taken_as_resolved": "0.95 eV"}, "conduction offset": {"bar": "missed, with a mean error in a change of 0.70 eV, against a bar of 0.35 and 1.42 for predicting no change", "least_change_taken_as_resolved": "0.95 eV"}}}, "warnings": ["HSE06 can miss a magnet's gap by over 1 eV. It makes those of iron(III)'s and chromium(III)'s oxides too wide, and those of manganese(II)'s compounds too narrow.", "Nothing tests how far the two crystals would react in time, or whether this interface could be grown. Other faces, endings or oxygen contents can give very different values."], "caution": "Some of these results are doubtful; see the notes after them.", "substrate": {"formula": "ZnCr2O4", "space_group": "Fd-3m", "lattice_lengths_A": [8.343, 8.343, 8.243], "face": "(110)", "cells_in_the_ending": 1, "outer_planes_before_relaxing": "CrO₂, Zn₂Cr₂O₄ at 1.6 Å, Cr₂O₄ at 3.1 Å (the cut goes through a plane of Cr₂O₄, and leaves it partly filled, with CrO₂)", "on_the_relaxed_bare_face": "each element's outermost atom lies at a depth of 0.0 Å for O, 0.3 Å for Cr and 1.4 Å for Zn", "space_group_note": "The group is that without the spins. The cell was relaxed in a magnetic order of lower symmetry.", "hse06_gap_eV": 4.26, "r2scan_rvv10_gap_without_spin_orbit_coupling_eV": 2.34, "spin_orbit_coupling_included": false, "bare_ionisation_energy_eV": 6.99, "bare_electron_affinity_eV": 2.73}, "film": {"formula": "Pb2O3", "space_group": "P2_1/c", "lattice_lengths_A": [7.562, 5.659, 7.824], "face": "(10-1)", "cells_in_the_ending": 1, "outer_planes_before_relaxing": "O, O₂ at 0.5 Å, Pb₂ at 1.1 Å, Pb₂ at 1.5 Å", "on_the_relaxed_bare_face": "each element's outermost atom lies at a depth of 0.0 Å for O and 0.9 Å for Pb", "note": "The lattice lengths are the unstrained crystal's, and the bare levels the strained film's.", "hse06_gap_eV": 1.99, "r2scan_rvv10_gap_without_spin_orbit_coupling_eV": 1.41, "spin_orbit_coupling_included": true, "bare_ionisation_energy_eV": 6.51, "bare_electron_affinity_eV": 4.52}, "fit": "1 cell of Pb₂O₃(10-1) on 1 of ZnCr₂O₄(110), with [010] along [1-10], in 48.6 Å² and 168 atoms; the film is strained by +4.2% and −2.9% in the plane and −0.1% along its normal", "values": {"valence_offset_eV": -0.16, "conduction_offset_eV": -2.43, "work_of_separation_J_per_m2": 2.28, "shortest_distance_across_A": 1.78, "interface_dipole_eV": -0.64, "alignment": "staggered (type II), with the lower conduction edge in Pb₂O₃ and the higher valence edge in ZnCr₂O₄"}, "standard_errors": {"valence_offset_eV": 0.07, "conduction_offset_eV": 0.07, "interface_dipole_eV": 0.07}, "definitions": {"valence_offset_eV": "The film's valence edge less the substrate's.", "conduction_offset_eV": "The film's conduction edge less the substrate's.", "work_of_separation_J_per_m2": "The energy to part the interface into two relaxed slabs, with the film still strained.", "shortest_distance_across_A": "The shortest distance between an atom of the substrate and one of the film.", "interface_dipole_eV": "How far joining raises the film's levels against the substrate's, from where a common vacuum level puts them.", "standard_errors": "Rough allowances for tied endings, a field in a slab, charge in r²SCAN's bands or a semimetal's gap on the k-mesh. They aren't statistical, and leave out the method's own error."}, "search": ["the learned potential PET-MAD, with D3's dispersion, relaxed 32 placings, and has a work of separation of 1.62 J/m² for this one", "ZnCr₂O₄ ends, before relaxing and in one cell of its face, in CrO₂, Zn₂Cr₂O₄ at 1.6 Å, Cr₂O₄ at 3.1 Å (the cut goes through a plane of Cr₂O₄, and leaves it partly filled, with CrO₂)", "Pb₂O₃ ends, before relaxing and in one cell of its face, in O, O₂ at 0.5 Å, Pb₂ at 1.1 Å, Pb₂ at 1.5 Å", "the potential has no spin, and was given Ga in place of Cr"], "other_endings": [], "bonding": "shortest distance across 1.78 Å (O–Cr, the film's atom first); contacts within 1.17 times their covalent radii and 0.7 Å of both atoms' shortest: O–Cr 8.2 per nm² at 1.78–1.93 Å, O–Zn 2.1 per nm² at 1.98 Å, Pb–O 4.1 per nm² at 2.14–2.45 Å", "magnetism": ["bulk ZnCr₂O₄ is antiferromagnetic, with 2.8 µB on Cr, which came lowest from 2 collinear starts in VASP's r²SCAN before it was relaxed, by 16 meV for each magnetic atom; longer and non-collinear orders weren't tried, and the real crystal's may differ", "in our DFT code's spheres, which differ from VASP's, its magnetic atoms nearest the interface have 1.5 µB on Cr, against 2.1 µB on Cr at the bare face; inside the slab they have 2.4 µB on Cr", "ZnCr₂O₄'s cells are counted as magnetic ones, and its slab's moments needn't cancel", "ZnCr₂O₄'s edges leave out spin–orbit coupling", "with spins started as in the bulk, the joined cell has 0.4 µB, and its parts 0.0"], "moments_of_the_structures_atoms_bohr_magnetons": [0.05, -2.1, 0.03, 0.0, -0.0, 2.2, 2.2, 0.01, -0.0, -0.0, 0.01, -0.01, 0.03, -2.3, -2.35, 0.01, -0.0, 0.0, 0.0, 2.36, 2.36, -0.02, 0.01, 0.01, -0.02, 0.01, 0.01, -2.4, -2.39, 0.01, 0.01, 0.0, -0.0, 2.4, 2.4, -0.01, -0.01, -0.01, -0.01, 0.01, 0.01, -2.4, -2.4, 0.01, 0.01, 0.0, -0.0, 2.4, 2.4, -0.01, -0.01, -0.01, -0.01, 0.01, 0.01, -2.4, -2.4, 0.01, 0.01, -0.0, -0.0, 2.4, 2.4, -0.01, -0.01, -0.01, -0.01, 0.01, 0.01, -2.39, -2.38, 0.01, 0.01, -0.0, -0.0, 2.38, 2.38, -0.01, -0.01, -0.01, -0.01, 0.01, 0.01, -2.31, -2.34, 0.02, -0.01, 0.0, -0.0, 2.18, 2.06, -0.02, -0.02, 0.02, 0.0, 0.01, -1.52, 0.02, 0.0, 0.0, -0.0, 0.0, -0.0, 0.0, 0.0, -0.0, 0.0, 0.0, 0.0, 0.0, -0.0, -0.0, -0.0, -0.0, 0.0, -0.0, -0.0, 0.0, -0.0, -0.0, -0.0, -0.0, -0.0, -0.0, -0.0, -0.0, -0.0, -0.0, -0.0, -0.0, -0.0, 0.0, -0.0, -0.0, -0.0, -0.0, -0.0, 0.0, -0.0, -0.0, -0.0, -0.0, -0.0, -0.0, 0.0, 0.0, -0.0, -0.0, -0.0, -0.0, -0.0, 0.0, -0.0, -0.0, -0.0, 0.0, -0.0, -0.0, 0.0, -0.01, 0.01, -0.01, -0.0, 0.0, 0.0, -0.02, 0.02, -0.08], "structure": {"cell_A": [[5.899, 0.0, 0.0], [0.0, 8.243, 0.0], [0.0, 0.0, 56.0]], "symbols": "O Cr O Zn Zn Cr Cr O O O O O O Cr Cr O O Zn Zn Cr Cr O O O O O O Cr Cr O O Zn Zn Cr Cr O O O O O O Cr Cr O O Zn Zn Cr Cr O O O O O O Cr Cr O O Zn Zn Cr Cr O O O O O O Cr Cr O O Zn Zn Cr Cr O O O O O O Cr Cr O O Zn Zn Cr Cr O O O O O Cr O O O O Pb Pb Pb Pb O O O O O O Pb Pb Pb Pb O O O O O O Pb Pb Pb Pb O O O O O O Pb Pb Pb Pb O O O O O O Pb Pb Pb Pb O O O O O O Pb Pb Pb Pb O O O O O O Pb Pb Pb Pb O O O", "substrate_atoms": 98, "positions_from_the_learned_potential_A": [[0.01, 5.86, 6.61], [0.0, 4.18, 7.04], [0.0, 2.3, 7.01], [0.0, 7.15, 8.03], [2.95, 4.94, 8.63], [1.34, 1.93, 8.42], [4.56, 1.94, 8.41], [4.37, 0.11, 8.34], [4.51, 3.94, 8.38], [1.39, 3.94, 8.38], [1.53, 0.11, 8.34], [5.9, 2.18, 9.78], [2.95, 1.99, 9.52], [2.95, 8.19, 9.61], [5.9, 4.13, 9.87], [5.9, 6.06, 9.91], [2.95, 6.27, 9.93], [2.95, 3.04, 11.24], [0.0, 0.93, 11.32], [4.44, 6.22, 11.26], [1.46, 6.22, 11.26], [1.36, 4.21, 11.28], [1.64, 8.16, 11.25], [4.26, 8.16, 11.25], [4.54, 4.21, 11.28], [2.95, 6.26, 12.59], [5.9, 6.11, 12.59], [0.0, 4.12, 12.73], [2.95, 0.0, 12.73], [2.95, 1.99, 12.87], [0.0, 2.13, 12.87], [0.0, 7.21, 14.21], [2.95, 5.15, 14.21], [1.47, 2.06, 14.21], [4.42, 2.06, 14.21], [4.28, 0.07, 14.21], [4.56, 4.05, 14.21], [1.33, 4.05, 14.21], [1.62, 0.07, 14.21], [0.0, 2.13, 15.54], [2.95, 1.99, 15.54], [2.95, 0.0, 15.68], [0.0, 4.12, 15.68], [0.0, 6.11, 15.82], [2.95, 6.26, 15.82], [2.95, 3.09, 17.16], [0.0, 1.03, 17.16], [4.42, 6.18, 17.16], [1.47, 6.18, 17.16], [1.33, 4.2, 17.16], [1.62, 8.17, 17.16], [4.28, 8.17, 17.16], [4.56, 4.2, 17.16], [2.95, 6.26, 18.49], [5.9, 6.11, 18.49], [0.0, 4.12, 18.63], [2.95, 0.0, 18.63], [2.95, 1.99, 18.77], [0.0, 2.13, 18.77], [0.0, 7.21, 20.1], [2.95, 5.15, 20.1], [1.47, 2.06, 20.1], [4.42, 2.06, 20.1], [4.28, 0.07, 20.1], [4.56, 4.05, 20.1], [1.33, 4.05, 20.1], [1.62, 0.07, 20.1], [0.0, 2.13, 21.44], [2.95, 1.99, 21.44], [2.95, 0.0, 21.58], [0.0, 4.12, 21.58], [0.0, 6.11, 21.72], [2.95, 6.26, 21.72], [2.95, 3.08, 23.06], [0.0, 1.01, 23.06], [4.42, 6.19, 23.06], [1.48, 6.19, 23.06], [1.34, 4.21, 23.02], [1.63, 8.16, 23.07], [4.27, 8.15, 23.05], [4.55, 4.21, 23.02], [2.95, 6.25, 24.45], [5.9, 6.08, 24.36], [5.89, 4.07, 24.44], [2.97, 0.0, 24.58], [2.95, 2.02, 24.69], [5.9, 2.15, 24.65], [5.88, 7.36, 25.86], [2.95, 5.13, 26.08], [1.5, 2.08, 26.0], [4.4, 2.05, 26.05], [4.28, 0.14, 25.97], [4.58, 4.06, 25.94], [1.32, 4.06, 25.93], [1.63, 0.13, 26.0], [0.04, 2.08, 27.26], [0.02, 4.53, 27.19], [0.18, 6.32, 27.46], [0.9, 0.15, 49.39], [3.8, 6.72, 49.22], [0.68, 5.02, 48.87], [2.79, 4.59, 48.51], [2.81, 0.18, 48.43], [5.77, 6.85, 48.3], [5.88, 2.34, 48.39], [2.23, 2.15, 47.84], [4.75, 0.47, 47.46], [1.79, 7.34, 46.91], [4.93, 5.97, 46.45], [2.19, 4.51, 46.19], [5.33, 2.9, 46.07], [3.15, 2.38, 45.48], [3.04, 6.33, 45.38], [0.16, 4.61, 45.09], [0.12, 0.24, 45.03], [3.77, 8.09, 44.51], [1.08, 6.4, 44.33], [4.13, 5.05, 43.94], [1.18, 3.63, 43.34], [4.03, 2.28, 42.95], [0.85, 0.65, 42.71], [3.07, 0.18, 42.25], [3.1, 4.09, 42.23], [0.08, 2.41, 41.84], [0.11, 6.32, 41.83], [2.33, 5.85, 41.37], [5.05, 4.23, 41.12], [2.0, 2.88, 40.73], [4.95, 1.45, 40.14], [2.1, 0.1, 39.74], [5.28, 6.71, 39.5], [3.06, 6.25, 39.04], [3.03, 1.92, 39.02], [0.15, 0.23, 38.64], [0.12, 4.15, 38.62], [3.8, 3.68, 38.17], [1.08, 2.05, 37.92], [4.13, 0.7, 37.53], [1.18, 7.52, 36.93], [4.03, 6.17, 36.54], [0.85, 4.54, 36.3], [3.07, 4.07, 35.84], [3.1, 7.98, 35.82], [0.08, 6.3, 35.43], [0.11, 1.97, 35.42], [2.33, 1.5, 34.96], [5.05, 8.12, 34.71], [2.0, 6.77, 34.32], [4.95, 5.34, 33.73], [2.1, 3.99, 33.33], [5.39, 2.27, 32.92], [3.09, 1.84, 32.36], [3.03, 5.81, 32.59], [0.18, 4.14, 32.24], [0.12, 8.08, 32.52], [3.89, 7.61, 31.93], [1.06, 5.9, 31.43], [4.09, 4.52, 31.18], [1.53, 3.04, 30.57], [4.05, 1.83, 30.03], [0.96, 0.13, 29.61], [2.73, 8.0, 28.04], [3.22, 3.66, 29.23], [0.13, 1.99, 29.36], [5.38, 6.51, 29.6], [2.88, 5.35, 28.08], [5.46, 4.09, 28.92], [2.92, 2.19, 27.43]], "relaxed_positions_A": [[0.01, 5.86, 6.61], [0.0, 4.18, 7.04], [0.0, 2.3, 7.01], [0.0, 7.15, 8.03], [2.95, 4.94, 8.63], [1.34, 1.93, 8.42], [4.56, 1.94, 8.41], [4.37, 0.11, 8.34], [4.51, 3.94, 8.38], [1.39, 3.94, 8.38], [1.53, 0.11, 8.34], [5.9, 2.18, 9.78], [2.95, 1.99, 9.52], [2.95, 8.19, 9.61], [5.9, 4.13, 9.87], [5.9, 6.06, 9.91], [2.95, 6.27, 9.93], [2.95, 3.04, 11.24], [0.0, 0.93, 11.32], [4.44, 6.22, 11.26], [1.46, 6.22, 11.26], [1.36, 4.21, 11.28], [1.64, 8.16, 11.25], [4.26, 8.16, 11.25], [4.54, 4.21, 11.28], [2.95, 6.26, 12.59], [5.9, 6.11, 12.59], [0.0, 4.12, 12.73], [2.95, 0.0, 12.73], [2.95, 1.99, 12.87], [0.0, 2.13, 12.87], [0.0, 7.21, 14.21], [2.95, 5.15, 14.21], [1.47, 2.06, 14.21], [4.42, 2.06, 14.21], [4.28, 0.07, 14.21], [4.56, 4.05, 14.21], [1.33, 4.05, 14.21], [1.62, 0.07, 14.21], [0.0, 2.13, 15.54], [2.95, 1.99, 15.54], [2.95, 0.0, 15.68], [0.0, 4.12, 15.68], [0.0, 6.11, 15.82], [2.95, 6.26, 15.82], [2.95, 3.09, 17.16], [0.0, 1.03, 17.16], [4.42, 6.18, 17.16], [1.47, 6.18, 17.16], [1.33, 4.2, 17.16], [1.62, 8.17, 17.16], [4.28, 8.17, 17.16], [4.56, 4.2, 17.16], [2.95, 6.26, 18.49], [5.9, 6.11, 18.49], [0.0, 4.12, 18.63], [2.95, 0.0, 18.63], [2.95, 1.99, 18.77], [0.0, 2.13, 18.77], [0.0, 7.21, 20.1], [2.95, 5.15, 20.1], [1.47, 2.06, 20.1], [4.42, 2.06, 20.1], [4.28, 0.07, 20.1], [4.56, 4.05, 20.1], [1.33, 4.05, 20.1], [1.62, 0.07, 20.1], [0.0, 2.13, 21.44], [2.95, 1.99, 21.44], [2.95, 0.0, 21.58], [0.0, 4.12, 21.58], [0.0, 6.11, 21.72], [2.95, 6.26, 21.72], [2.94, 3.1, 23.04], [-0.0, 1.02, 23.06], [4.42, 6.19, 23.06], [1.48, 6.19, 23.06], [1.32, 4.2, 23.03], [1.62, 8.16, 23.06], [4.28, 8.17, 23.04], [4.55, 4.2, 23.02], [2.96, 6.27, 24.42], [5.9, 6.1, 24.36], [5.87, 4.11, 24.48], [2.96, 0.02, 24.56], [2.97, 2.01, 24.65], [5.89, 2.13, 24.67], [5.91, 7.36, 25.89], [3.01, 5.2, 26.1], [1.52, 2.05, 25.99], [4.41, 2.1, 26.02], [4.34, 0.21, 25.91], [4.61, 4.05, 26.0], [1.34, 4.02, 25.82], [1.64, 0.1, 26.02], [0.05, 2.16, 27.24], [0.29, 4.66, 27.25], [-0.58, 6.18, 27.3], [1.1, 0.03, 49.52], [4.0, 6.6, 49.34], [0.88, 4.9, 49.0], [2.99, 4.47, 48.64], [3.01, 0.06, 48.56], [5.97, 6.73, 48.42], [6.08, 2.22, 48.52], [2.43, 2.03, 47.96], [4.95, 0.35, 47.58], [1.99, 7.21, 47.03], [5.13, 5.85, 46.58], [2.39, 4.39, 46.32], [5.53, 2.78, 46.19], [3.35, 2.25, 45.61], [3.24, 6.21, 45.5], [0.36, 4.49, 45.22], [0.32, 0.12, 45.16], [3.97, 7.96, 44.63], [1.28, 6.28, 44.46], [4.33, 4.93, 44.06], [1.38, 3.51, 43.47], [4.23, 2.15, 43.07], [1.05, 0.53, 42.83], [3.27, 0.06, 42.38], [3.3, 3.97, 42.35], [0.29, 2.29, 41.97], [0.31, 6.2, 41.95], [2.53, 5.73, 41.5], [5.25, 4.1, 41.25], [2.2, 2.76, 40.86], [5.15, 1.33, 40.26], [2.3, -0.02, 39.87], [5.48, 6.59, 39.63], [3.26, 6.13, 39.17], [3.23, 1.8, 39.15], [0.35, 0.11, 38.77], [0.32, 4.03, 38.75], [4.0, 3.56, 38.29], [1.28, 1.93, 38.05], [4.33, 0.58, 37.66], [1.38, 7.4, 37.06], [4.23, 6.05, 36.66], [1.05, 4.42, 36.42], [3.27, 3.95, 35.97], [3.3, 7.86, 35.95], [0.29, 6.18, 35.56], [0.31, 1.84, 35.54], [2.53, 1.38, 35.09], [5.25, 8.0, 34.84], [2.2, 6.65, 34.45], [5.15, 5.22, 33.85], [2.3, 3.87, 33.46], [5.51, 2.13, 33.19], [3.27, 1.8, 32.43], [3.24, 5.69, 32.71], [0.36, 3.98, 32.39], [0.3, 8.07, 32.69], [4.17, 7.42, 31.97], [1.32, 5.74, 31.5], [4.33, 4.31, 31.39], [1.37, 2.74, 30.84], [4.01, 1.65, 29.97], [1.02, 0.06, 29.37], [2.9, 8.06, 28.1], [3.06, 3.79, 29.38], [0.06, 1.92, 29.38], [5.65, 6.4, 29.8], [1.95, 5.53, 27.73], [5.82, 4.15, 28.91], [2.94, 2.13, 27.25]], "largest_force_eV_per_A": 0.263}, "notes_on_the_results": {"warnings": ["The slab of ZnCr₂O₄ carries a field, by which its levels are put 0.49 eV higher at the interface than in its middle. The values are less sure for that.", "Alone, the slab of ZnCr₂O₄ has states deep in its gap, as a face that isn't fully reconstructed does. Its bare levels, the dipole and the work may therefore be far from a real surface's, and so may the line-up where the crystals hardly bond.", "The joined cell has next to no gap in r²SCAN, so the offsets depend on how the states there are filled.", "The joined cell has rearranged, moving an atom of Pb in Pb₂O₃ by 1.5 Å, and another search could end elsewhere.", "Relaxation hadn't settled in the joined cell (0.26 eV/Å)."]}, "run_times": ["structure search with the learned potential PET-MAD and D3 (168 atoms): 522 s on 16 vCPUs (AMD EPYC).", "r²SCAN+rVV10 potentials and edges of a bulk crystal in our DFT code, 2 runs (14 to 20 atoms): 23 to 25 s each on 16 vCPUs (AMD EPYC, Intel Xeon).", "HSE06 band edges of a bulk crystal in our DFT code (14 atoms): 87 s on 16 vCPUs (AMD EPYC).", "HSE06 band edges of a bulk crystal in our DFT code (20 atoms): 13 s on 60 vCPUs (AMD EPYC).", "r²SCAN+rVV10 relaxation of a slab in our DFT code, 5 runs (70 to 168 atoms): 59 to 4,216 s each on 16 vCPUs (Intel Xeon).", "r²SCAN+rVV10 single point of a slab in our DFT code (168 atoms): 395 s on 60 vCPUs (Intel Xeon).", "r²SCAN+rVV10 single point of a slab in our DFT code, 2 runs (70 to 98 atoms): 73 to 328 s each on 16 vCPUs (Intel Xeon)."]}